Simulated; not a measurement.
{"reaction": "Rh(EtCp)(chd) + F → Rh(cyclo[C(CH2CH2)CHCHCHCH])(chd) + HF", "what": "Abstraction in the gas: F takes H from C.", "abbreviations": {"EtCp": "ethylcyclopentadienyl, C7H9", "chd": "1,3-cyclohexadiene, C6H8"}, "about": "One reaction of two uncharged molecules in the gas. The first is a precursor for atomic layer or chemical vapour deposition, a fragment of one or the product of its earlier exchanges, and the other a co-reactant, etchant, by-product or radical that it may meet. Such reactions run where doses overlap, and are only analogues of those on a surface. The reaction was listed by rule, so the same pair may react faster in another way, and its molecules may never have been made. Each is taken as a monomer, though some, such as BH3 and many of Al's, dimerise. Formulas show which atoms are joined, and no multiple bonds.", "method": {"program": "PySCF 2.15.1, in Gaussian basis sets with density fitting. Elements beyond Kr have scalar-relativistic core potentials, and lighter ones no relativity.", "search": "The learned potential OrbMol-v2 searched each molecule's shapes, conformers and spins. It sought the path from random guesses with the bonds half made, and by drawing the free molecules together, and followed each saddle down on both sides. Isomers of one complex are taken to interconvert freely.", "structures": "The lowest few forms of each molecule and the lowest path's saddles were relaxed in ωB97X-D3(BJ), in def2-TZVP with def2-SVP on C and H. So were that path's intermediates, and the reactants' complex and the deepest one where the potential binds them by over 34 kJ/mol, in one whole spin. That functional also gave the harmonic vibrations (by finite differences), the dipoles, the Mayer bond orders and the Hirshfeld charges, whose free atoms are spherical, spin-restricted Hartree–Fock ones.", "energies": "Single points on those structures in def2-TZVPD, with no counterpoise correction. ωB97M-V is the main method, and each molecule has the spin that is lowest in it. Open shells are unrestricted, and so is a singlet saddle, pair's complex or molecule with a partly filled d shell, where ωB97X-D3(BJ) finds that lower. Those states were tested for stability only in that functional, from which the others start. The d⁰ molecules of Cr, Ru and Os were tested too, unless a doubt says otherwise, but are taken as open shells only where all four functionals prefer that by 8 kJ/mol or more, since exact exchange favours it. Other singlet molecules are restricted and untested. r²SCAN has no exact exchange, and usually puts barriers too low. Spin–orbit coupling is left out, but for the levels of free O, OH and halogen atoms, which are from separate first-order PBE0 runs in our DFT code.", "thermal_terms": "Ideal gases at 1 bar, of rigid rotors with unscaled harmonic vibrations, each in one conformer. The entropy of modes under about 100 cm⁻¹ is damped by Grimme's formula. All the methods share these terms."}, "known_errors": ["Against measurements on small molecules, ωB97M-V missed three of our five marks. Its reaction enthalpies are off by 7 kJ/mol on average (8%) in 27 cases with no transition metal, which passed, and by 20 (24%) in 14 with one, which missed. Its 16 rates of abstraction are off threefold on average, which passed. Its 12 other rates are off twentyfold, and their changes between like cases by 106%, which missed. The worst are its only two of transition metals: Ti(NMe2)4 with NH3 is ten million times too slow, for no known reason, and Fe(CO)4 with H2, which changes spin, 20,000 times too fast. Its 20 activation energies are off by 7 kJ/mol (42%), which missed. In that order CCSD(T), which lacks that Ti case, is off by 6%, 16%, elevenfold, eightfold and 21%. Four more cases have no calculated rate. Nearly all the rates are of silanes and germanes, and none is of Mo, W, Ru, Rh or Ir, nor of an exchange between centres, a silylation, an addition to an oxo or a transfer of O.", "In 47 random cases with a rate, most of them small, a separate search from other random starts gave one over ten times higher in 1 (2%), by 300,000 times, and over ten times lower in 2.", "DFT refines only the potential's lowest saddle for a stage, unless that fails. "], "molecules": {"Rh(EtCp)(chd)": {"spin": "singlet", "reacting_bonds": ["C–H 1.10 Å, order 0.97"], "charges_e": ["Rh +0.33", "C -0.12"], "dipole_D": 0.2, "symmetry_number": 1}, "F": {"spin": "doublet", "dipole_D": 0.0, "symmetry_number": 1}, "Rh(cyclo[C(CH2CH2)CHCHCHCH])(chd)": {"spin": "doublet", "charges_e": ["Rh +0.33"], "dipole_D": 0.27, "symmetry_number": 1}, "HF": {"spin": "singlet", "reacting_bonds": ["F–H 0.93 Å, order 0.97"], "charges_e": ["F -0.22"], "dipole_D": 1.9, "symmetry_number": 1}}, "reaction_enthalpy_at_298_K_kJ_mol": {"ωB97M-V": -138.8, "PW6B95-D3(BJ)": -139.6, "PBE0-D3(BJ)": -141.5, "r²SCAN-D4": -155.4, "range": "16.6 kJ/mol, 12% of their mean size", "signs": "agree"}, "of_which_zero_point_kJ_mol": -15.4, "reaction_entropy_at_298_K_J_mol_K": 22.9, "ωB97M-V_reaction_free_energy_at_1_bar_kJ_mol": {"100 °C": -147.4, "200 °C": -150.1, "300 °C": -153.0, "400 °C": -155.9}, "paths": [{"whole_spin": "doublet", "tries": 224, "path": "The lowest found, which DFT didn't confirm whole, so it has no rate. A lower one may exist.", "stages": [{"no_saddle_in_DFT": "The potential has one between the reactants' complex and the products' complex. DFT converged one from it, but its descents didn't reach those minima.", "electronic_energy_of_the_potentials_saddle_over_the_free_reactants_kJ_mol": {"ωB97M-V": -68.0, "PW6B95-D3(BJ)": -87.6, "PBE0-D3(BJ)": -81.8, "r²SCAN-D4": -110.5, "range": "42.5 kJ/mol, 49% of their mean size", "signs": "agree"}}], "lowest_complexes_found": [{"what": "the reactants' complex", "enthalpy_over_the_free_reactants_at_298_K_kJ_mol": {"ωB97M-V": -257.3, "PW6B95-D3(BJ)": -252.1, "PBE0-D3(BJ)": -242.4, "r²SCAN-D4": -267.0, "range": "24.6 kJ/mol, 10% of their mean size", "signs": "agree"}, "entropy_at_298_K_J_mol_K": -116.6, "parting": ["C–H 1.10 Å, order 0.96"], "forming": ["F–H 2.46 Å, order 0.00"], "other_bonds_between_the_two": ["Rh–F 1.95 Å, order 0.59"], "charge_on_the_first_reactants_atoms_e": 0.38, "spin_on_them": 0.94}]}], "notes_on_the_results": {"doubts": ["At 100 °C and 1 bar a complex's free energy in ωB97M-V is 66 kJ/mol under both the free reactants' and the products'. So once collisions have cooled it the pair can be held there."]}, "run_times": ["search over shapes, conformers and spins, with the learned potential OrbMol-v2, 2 runs (30 to 31 atoms): 220 to 333 s each on 16 vCPUs (AMD EPYC).", "ωB97X-D3(BJ) relaxations and vibrations, and single points in four functionals, in PySCF, 2 runs (30 to 31 atoms): 4,658 to 4,982 s each on 16 vCPUs (AMD EPYC).", "ωB97X-D3(BJ) relaxations and vibrations, and single points in four functionals, in PySCF, 2 runs (1 to 2 atoms): 7 to 10 s each on 4 vCPUs (AMD EPYC, Intel Xeon).", "search over shapes, conformers and spins, with the learned potential OrbMol-v2 (2 atoms): 12 s on 4 vCPUs (AMD EPYC).", "search for a reaction's path, with the learned potential OrbMol-v2, 2 runs (32 atoms): 2,697 to 3,306 s each on 16 vCPUs (AMD EPYC).", "ωB97X-D3(BJ) saddle search and vibrations, and single points in four functionals, in PySCF (32 atoms): 47,699 s on 16 vCPUs (AMD EPYC).", "ωB97X-D3(BJ) relaxation of a complex, its vibrations, and single points in four functionals, in PySCF (32 atoms): 8,031 s on 16 vCPUs (AMD EPYC)."]}